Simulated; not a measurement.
{"formula": "Sc2Ni2Rh4C", "space_group": "I4/mmm", "property": "orbital make-up of the electronic states", "method": {"name": "r²SCAN, with Löwdin's projections of the states", "program": "our DFT code", "known_error": "In our tests on 61 crystals, our DFT code and VASP agreed within 0.05 eV on a centre and 1 point on a share nine times in ten, but another choice of orbitals often changes a share by 10 to 60% of itself, and typically moves a centre by 0.1 eV, or by 0.3 for an early metal's d and 0.7 for a metal's p."}, "notes": ["Our DFT code projects the states on free atoms' orbitals, made orthogonal by Löwdin's method, and our own script averages over energy, so counts and shares are approximate.", "A shell's centre is the mean energy of the middle 80% of its filled states, over all its element's atoms, and its marks are the means around their 10% and 90% points. Its count includes its share of the bonds, so a formally empty shell has one too.", "Energies are from the Fermi level, and states are counted down to −12 eV, or −17 for Sc 3d and C 2p. A shell may have gaps between its marks, so its centre is a mean and needn't be a level. Weight in a distant band can pull a mark far out, and the centre too.", "Densities of states are of both spins, and are converged to about 5%, except beside narrow peaks and in dips. Those at the Fermi level are averaged over about 0.1 eV, so beside a steep edge they take in its tail.", "The rest of the states lies in shells that aren't named, such as most elements' outer s, or in no orbital, as between the atoms. Most metals' empty p shells aren't projected on, so their neighbours' counts and shares take in part of that weight.", "The d shell of Sc is wide enough to take in part of the neighbours' states, so its weight in the filled states and at the Fermi level can be too high.", "The remaining notes are on the crystal's structure and ground state.", "r²SCAN can give a metal moments that are too large, or that the real one lacks, and can choose the wrong order."], "structure": {"cell": {"a": 5.628, "c": 7.484}, "sites": [["Sc", "4d", 0, 0.5, 0.25], ["Ni", "4e", 0, 0, 0.2546], ["Rh", "8h", 0.255, 0.255, 0], ["C", "2a", 0, 0, 0]], "relaxed_in": "r²SCAN", "starting_structure": "a guess, made by putting other elements into another crystal's structure, and relaxing or resizing it with learned potentials"}, "values": {"filled_shells": {"Sc 3d": {"electrons_per_atom": 1.8, "centre_eV": -2.59, "lower_mark_eV": -4.6, "upper_mark_eV": -0.7}, "Ni 3d": {"electrons_per_atom": 8.7, "centre_eV": -1.95, "lower_mark_eV": -3.7, "upper_mark_eV": -0.7}, "Rh 4d": {"electrons_per_atom": 8.2, "centre_eV": -2.75, "lower_mark_eV": -4.9, "upper_mark_eV": -0.9}, "C 2p": {"electrons_per_atom": 3.2, "centre_eV": -5.92, "lower_mark_eV": -7.0, "upper_mark_eV": -2.1}}, "states_at_the_fermi_level_per_eV_per_atom": 0.52, "mean_states_per_eV_per_atom_in_ranges_from_the_fermi_level": {"−1.5 to 0 eV": 1.2, "−0.3 to 0 eV": 0.52, "0 to 0.3 eV": 0.56, "0 to 1.5 eV": 0.31}, "shares_at_the_fermi_level_percent": {"Rh 4d": 50, "Ni 3d": 32, "Sc 3d": 6, "C 2p": 2, "the rest": 10}, "states_at_the_fermi_level_per_eV_per_atom_of_its_element": {"Sc 3d": 0.14, "Ni 3d": 0.76, "Rh 4d": 0.58, "C 2p": 0.11}}, "ground_state": {"method": "r²SCAN", "program": "our DFT code", "energy_above_hull_meV_per_atom": 0, "magnetic_order": "ferromagnetic"}, "notes_on_the_results": {"notes": ["Within 1.5 eV of the Fermi level the density of states, per eV and atom and averaged over about 0.1 eV, is highest (2.08) at −1.45 eV. Within 1.5 eV of the Fermi level it is lowest (0.062) at +0.65 eV."]}, "run_times": {"this_property": ["Our DFT code, r²SCAN single point with density of states (9 atoms, 9×9×9 k-mesh, 17×17×17 k-mesh for the density of states, spin-polarised): 45 s on 16 vCPUs (AMD EPYC)."]}}